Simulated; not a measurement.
{"film": "amorphous Ga–Zn oxide (Ga:Zn = 1:2)", "defect": "an oxygen vacancy", "series": "Oxygen vacancies in amorphous Ga–Zn oxide (Ga:Zn = 1:2), from site to site", "method": "Plane-wave PAW DFT in our DFT code, at the one k-point (¼, ¼, ¼) and at the film's own fixed lattice. r²SCAN found the structures, with the middle of a smooth cutoff at 330 eV in the searches and then at 540 eV. HSE06, DD-PBE0 and HISS are single points at those structures, at 510 eV. DD-PBE0 has 1/ε∞ = 0.302 of exact exchange, by the film's calculated ε∞, and HISS is a double range-separated hybrid. An even number of electrons was relaxed without spin, and then tested for a lower magnetic state in r²SCAN, but in the hybrids only at saddles with a narrow gap. \"HSE06, relaxed\" is no single point, but has each structure converged again in HSE06. At each charge DFT relaxed starting structures about the site, and for a full shell that stayed there a learned potential proposed more. The lowest form at the site was taken, which needn't be the lowest in the cell. Where hops were searched, it then settled, step by step, into any lower minimum that it reaches with its electrons kept, either over less than 0.2 eV or, if that minimum is no hop away, by a way no higher than its lowest hop. Values are for the settled form unless they say otherwise. A vacancy lies at that O site of the perfect film which is left over when all O are matched to those by the least movement, so it can move while trapped electrons stay on some of the same metals. An ionised one often settles at another site, and its main level then includes that move. Annealing, which wasn't done, would let an ionised one find lower sites and the glass close up further about it, and so raise its levels. A hop moves an O or H by over 1.5 Å to another site, or changes what an H is bonded to. It keeps any trapped electrons at every minimum and saddle on its way, and in r²SCAN has a barrier back of at least 0.15 eV. Its barrier is r²SCAN's highest saddle over the start, with no zero-point energy or correction for images. Where it has several, those within 0.1 eV of that one were tested too, and some lower ones, as where its prefactor is large. Its rate adds the waiting time over any of them that lengthens the wait by a quarter or more in some method. An untested one may still be the slowest. A rate is along that one way, and counts no time in any minimum but the start. A hop's end may fall further. A single hop may be undone, so these aren't the activation energies of diffusion. Climbing-image nudged elastic bands (NEBs) ran towards the likeliest neighbouring minima. A saddle was sought at each hump, and any that converged was relaxed down both sides, until saddles, or NEBs with no hump, joined the two ends, or a few rounds had run. The lowest hops found are given, with each sort of end in turn. Rates are from harmonic transition-state theory with quantum modes and no thermal expansion, times Skodje and Truhlar's tunnelling factor for a parabolic barrier. A prefactor is one saddle's rate divided by exp(−barrier/kT), so it includes the zero-point energy, which the barrier leaves out. Every method's rate has r²SCAN's prefactor, in which any other mode within 15 cm⁻¹ of zero counts as 15. The modes are the whole cell's, at the lower cutoff. Structures and charges are r²SCAN's. In, Ga and Zn count as bonded to O within 2.65, 2.35 and 2.5 Å, and to H within 2.45, 2.2 and 2.25. A bond to O is broken or made if it passes that by 0.15 Å on both sides. Coordinates are in Å from the O, the vacant site, the H or the middle of two H.", "film's_making": "The film is modelled by 7 cubic, periodic and stoichiometric cells of 156 atoms, with no surface and no hydrogen of their own. A learned potential cooled each from a melt, at 30 K/ps from 1,900 to 700 K, at no pressure. Most compositions were cooled more slowly, but those like this one then tend to crystallise. 1 more of this film's cells was dropped for beginning to crystallise. r²SCAN relaxed the cells to zero pressure, though a cube keeps a shear stress of about 1 GPa, and aged them: it put a vacancy (neutral, and +2) or a proton at each O, or a hydride beside each metal atom, relaxed, undid that and relaxed again, and kept any form that was over 0.04 eV lower with no O–O or metal–metal bond. A wider search can still find lower ones. A sputtered or ALD film isn't made so, and its structure may differ.", "known_errors": "At 34 sites r²SCAN's search was repeated with twice the effort and another seed. Of their 50 lowest barriers, 37 stayed within 0.05 eV. The rest moved by a median of 24%, and three several-fold, mostly as the defect began in another form. At the full cutoff and with opposite finite differences, 12 hops' r²SCAN prefactors moved by 0.08 of a decade (root mean square; 20%), but the harmonic approximation itself wasn't tested. Converged again in cells eight times as large, in r²SCAN at the lower cutoff, 61 barriers moved by 0.10 eV (root mean square; 12% of their mean), and most where the defect rearranges the film widely. Nine more had saddles whose filled level lay over r²SCAN's conduction edge or within 0.3 eV of it, and at least four of those ionised. Even with their electrons kept at the defect, the nine fell by 25% on average (17% in HSE06 at those structures), and two by over 75%. At the same structures, 31 r²SCAN barriers differed in VASP by 0.05 eV (root mean square; 6%). Against the RPA at the same structures, 36 barriers of defects with H were on average 12% lower in r²SCAN, and 7 to 8% in HSE06 and DD-PBE0, while HISS's scattered by 12%. For 24 of bare vacancies, the root mean square difference was 5% in HSE06 and DD-PBE0, 10% in r²SCAN and 14% in HISS. ", "lab_check": "We found no measured barrier or rate that is known to be this defect's, so these values are unchecked. Models of films' anneals and transistors' drift that were built on like calculations have missed their tests against measurements.", "cell": {"atoms": "Ga24 Zn48 O84", "side_Å": 12.54, "film's_density_g/cm³": 5.14}, "site": "cell 6, site 126 (GaZn3), an O that was chosen at random, apart from its cell's others", "charges": [{"charge": "+2", "start": {"vacant_O_site_in_the_perfect_film": {"its_metals_(and_how_many_O_each_has)": "Ga at 1.85 Å (4 O), Zn at 1.97 Å (4 O), Zn at 2.02 Å (4 O), Zn at 2.12 Å (5 O)", "Bader_charge_e": -1.29, "electron's_potential_energy_over_the_mean_at_O_eV": 0.36}}, "search": "11 relaxations at neighbouring places, 23 NEBs and 20 saddles", "hops": [{"hop": "the vacancy moves", "saddles_on_the_way": 1, "film's_change": {"furthest_move": "O by 1.94 Å", "move_over_0.5_Å": "2 O, 1 Ga and 1 Zn", "bonds_broken": "1 Ga–O and 1 Zn–O", "bonds_made": "2 Ga–O and 2 Zn–O"}, "saddle": {"its_unstable_mode_moves_most": "Ga", "moving_O's_metals": "Zn at 1.90 Å (4 O), Zn at 1.92 Å (4 O), Zn at 1.96 Å (4 O)", "atoms_within_3.5_Å_of_the_moving_O_xyz": "O 0.00 0.00 0.00; Zn 0.16 -0.70 -1.75; Zn -0.79 1.74 -0.19; Zn 1.55 -0.86 0.82; O 2.08 -1.62 -0.97; O -1.03 2.32 1.68; O 0.91 2.88 -0.69; O -1.70 1.95 -2.07; O 3.17 0.45 0.88; O -0.37 -2.54 -2.10; O 0.43 0.62 -3.24; Ga 2.69 2.00 -0.10", "imaginary_wavenumber_cm⁻¹": 86}, "end": {"metals_about_the_emptied_site": "GaZn2"}, "end_over_the_start_eV": {"r²SCAN": 0.32, "HSE06": 0.31, "DD-PBE0": 0.29, "HISS": 0.27, "HSE06, relaxed": 0.32}, "barrier_eV": {"r²SCAN": 0.76, "HSE06": 0.78, "DD-PBE0": 0.8, "HISS": 0.85, "HSE06, relaxed": 0.78}, "barrier's_range_across_methods": {"eV": 0.09, "percent_of_their_mean": 11}, "zero-point_change_eV": -0.03, "rates": {"100 °C": {"prefactor_THz": 27.0, "log10_of_the_rate_per_second": {"r²SCAN": 3.2, "HSE06": 2.9, "DD-PBE0": 2.6, "HISS": 2.0, "HSE06, relaxed": 2.9}, "range_in_decades": 1.2}, "250 °C": {"prefactor_THz": 26.0, "log10_of_the_rate_per_second": {"r²SCAN": 6.1, "HSE06": 5.9, "DD-PBE0": 5.7, "HISS": 5.3, "HSE06, relaxed": 5.9}, "range_in_decades": 0.8}, "400 °C": {"prefactor_THz": 25.0, "log10_of_the_rate_per_second": {"r²SCAN": 7.7, "HSE06": 7.5, "DD-PBE0": 7.4, "HISS": 7.1, "HSE06, relaxed": 7.5}, "range_in_decades": 0.6}}}, {"hop": "the vacancy moves", "saddles_on_the_way": 1, "film's_change": {"furthest_move": "O by 2.55 Å", "move_over_0.5_Å": "5 O and 6 Zn", "bonds_broken": "1 Ga–O and 6 Zn–O", "bonds_made": "2 Ga–O and 8 Zn–O"}, "saddle": {"its_unstable_mode_moves_most": "O", "moving_O's_metals": "Zn at 1.88 Å (4 O), Zn at 2.03 Å (4 O), Zn at 2.07 Å (4 O)", "atoms_within_3.5_Å_of_the_moving_O_xyz": "O 0.00 0.00 0.00; Zn -1.47 1.04 0.53; Zn 1.97 -0.14 0.45; Zn 0.10 -1.75 -1.10; O 1.89 -0.74 -1.47; Ga 1.28 0.81 -2.18; Zn 0.23 -1.90 2.17; O 2.04 -1.69 1.63; O 0.07 -3.10 0.31; O -1.10 3.02 0.76; O 1.60 2.51 -1.72; O -2.67 0.56 2.10; Zn 0.57 3.40 -0.27; O -3.09 1.43 -0.57", "imaginary_wavenumber_cm⁻¹": 142}, "end": {"metals_about_the_emptied_site": "Zn4"}, "end_over_the_start_eV": {"r²SCAN": 0.19, "HSE06": 0.15, "DD-PBE0": 0.11, "HISS": 0.11, "HSE06, relaxed": 0.15}, "barrier_eV": {"r²SCAN": 1.34, "HSE06": 1.38, "DD-PBE0": 1.4, "HISS": 1.5, "HSE06, relaxed": 1.38}, "barrier's_range_across_methods": {"eV": 0.17, "percent_of_their_mean": 12}, "zero-point_change_eV": -0.03, "rates": {"100 °C": {"prefactor_THz": 450.0, "log10_of_the_rate_per_second": {"r²SCAN": -3.4, "HSE06": -4.0, "DD-PBE0": -4.3, "HISS": -5.7, "HSE06, relaxed": -3.9}, "range_in_decades": 2.3}, "250 °C": {"prefactor_THz": 440.0, "log10_of_the_rate_per_second": {"r²SCAN": 1.8, "HSE06": 1.3, "DD-PBE0": 1.1, "HISS": 0.2, "HSE06, relaxed": 1.4}, "range_in_decades": 1.6}, "400 °C": {"prefactor_THz": 440.0, "log10_of_the_rate_per_second": {"r²SCAN": 4.6, "HSE06": 4.3, "DD-PBE0": 4.1, "HISS": 3.4, "HSE06, relaxed": 4.3}, "range_in_decades": 1.3}}}, {"hop": "the vacancy moves", "saddles_on_the_way": 1, "film's_change": {"furthest_move": "O by 1.77 Å", "move_over_0.5_Å": "3 O, 2 Zn and 1 Ga", "bonds_broken": "1 Ga–O and 4 Zn–O", "bonds_made": "2 Ga–O and 1 Zn–O"}, "saddle": {"its_unstable_mode_moves_most": "O", "moving_O's_metals": "Zn at 1.92 Å (4 O), Zn at 1.94 Å (3 O), Zn at 1.96 Å (4 O)", "atoms_within_3.5_Å_of_the_moving_O_xyz": "O 0.00 0.00 0.00; Zn 0.38 -0.24 1.86; Zn -0.40 1.86 0.38; Zn -0.87 -0.43 -1.70; Ga 2.19 -0.16 -1.24; O 0.71 0.80 -2.29; O 0.82 1.83 1.87; O -1.04 -2.35 -1.52; O 1.97 -0.99 2.50; O 2.87 -1.72 -0.28; O -1.04 -0.58 3.18; O -0.67 3.25 -0.86; O 3.18 1.24 -0.60", "imaginary_wavenumber_cm⁻¹": 129}, "end": {"metals_about_the_emptied_site": "Zn4"}, "end_over_the_start_eV": {"r²SCAN": 1.1, "HSE06": 1.12, "DD-PBE0": 1.03, "HISS": 0.91, "HSE06, relaxed": 1.11}, "barrier_eV": {"r²SCAN": 1.35, "HSE06": 1.36, "DD-PBE0": 1.32, "HISS": 1.27, "HSE06, relaxed": 1.36}, "barrier's_range_across_methods": {"eV": 0.09, "percent_of_their_mean": 7}, "zero-point_change_eV": 0.06, "rates": {"100 °C": {"prefactor_THz": 3.0, "log10_of_the_rate_per_second": {"r²SCAN": -5.7, "HSE06": -5.9, "DD-PBE0": -5.3, "HISS": -4.7, "HSE06, relaxed": -5.9}, "range_in_decades": 1.3}, "250 °C": {"prefactor_THz": 4.3, "log10_of_the_rate_per_second": {"r²SCAN": -0.3, "HSE06": -0.5, "DD-PBE0": -0.1, "HISS": 0.4, "HSE06, relaxed": -0.5}, "range_in_decades": 0.9}, "400 °C": {"prefactor_THz": 5.0, "log10_of_the_rate_per_second": {"r²SCAN": 2.6, "HSE06": 2.5, "DD-PBE0": 2.8, "HISS": 3.2, "HSE06, relaxed": 2.5}, "range_in_decades": 0.7}}}]}, {"charge": "0", "start": {"vacant_O_site_in_the_perfect_film": {"its_metals_(and_how_many_O_each_has)": "Ga at 1.85 Å (4 O), Zn at 1.97 Å (4 O), Zn at 2.02 Å (4 O), Zn at 2.12 Å (5 O)", "Bader_charge_e": -1.29, "electron's_potential_energy_over_the_mean_at_O_eV": 0.36}, "trapped_electrons": {"of_the_highest_filled_level": "Ga with 3 O has 16% (and gains 0.64 e), Zn with 3 O has 14% (and gains 0.37 e), Zn with 3 O has 8% (and gains 0.17 e)", "closest_of_those_metals": "Ga–Zn at 2.51 Å, against 3.20 in the perfect film"}}, "search": "12 relaxations at neighbouring places, 11 NEBs and 14 saddles", "ionising": "It can give electrons to the conduction band. In r²SCAN the lowest such way found has its top 0.32 eV over the start. That is only an upper bound, and has no rate, since the band lies well over its true edge at this k-point.", "hops": "None with a converged saddle and its electrons trapped all the way was found within about 3.5 eV, which doesn't show that there is none."}], "note_on_the_runs": "A run of rough relaxations has up to four, with the time of all and the steps of the longest.", "run_times": ["rough r²SCAN relaxations of a search, in our DFT code, 6 runs (155 atoms): 406 to 1,197 s each on 4 vCPUs (AMD EPYC, Intel Xeon).", "rough r²SCAN bands, with their saddles and descents, in our DFT code, 22 runs (155 atoms): 128 to 1,775 s each on 8 vCPUs (AMD EPYC, Intel Xeon).", "rough r²SCAN bands, with their saddles and descents, in our DFT code, 12 runs (155 atoms): 193 to 3,132 s each on 4 vCPUs (AMD EPYC, Intel Xeon).", "r²SCAN saddle search and single point, in our DFT code, 4 runs (155 atoms): 180 to 727 s each on 8 vCPUs (AMD EPYC, Intel Xeon).", "single points in HSE06, DD-PBE0, HISS, with the search for lower states, in our DFT code, 6 runs (155 atoms): 37 to 64 s each on one H100.", "HSE06 saddle search and single point, in our DFT code, 3 runs (155 atoms): 29 to 40 s each on one H100.", "r²SCAN relaxation and single point, in our DFT code, 3 runs (155 atoms): 132 to 411 s each on 8 vCPUs (AMD EPYC, Intel Xeon).", "HSE06 relaxation and single point, in our DFT code, 3 runs (155 atoms): 21 to 29 s each on one H100.", "the whole cell's rough r²SCAN force constants, by finite differences, in our DFT code, 4 runs (155 atoms): 163 to 180 s each on one H100."]}